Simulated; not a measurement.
{"formula": "V5GaSi2", "space_group": "I4/mcm", "property": "Bader charges", "method": {"name": "r²SCAN, with Bader's analysis of the density", "program": "our DFT code", "known_error": "In our tests on over 100 crystals, our DFT code's and VASP's mean charges of an element differed by 0.01 e in the median, and by about 0.3 e at most, in perchlorates, where our DFT code's match a calculation with all the electrons."}, "notes": ["Sites are numbered by element in the order of the structure's list, and are given only where an element's atoms differ by 0.05 e or more.", "A Bader charge is not an oxidation state: in a salt it's usually smaller, and in an alloy it also counts how the atoms share the space.", "Our own script averages the atoms' charges, and gives any maximum of the density on a bond between two like atoms of a non-metal or metalloid to those atoms.", "Electrons between the atoms, as in an electride, count as an atom's unless the density has a maximum there."], "caution": "The crystal's structure or ground state is in some doubt; see the notes after the results.", "structure": {"cell": {"a": 9.448, "c": 4.766}, "sites": [["V", "4b", 0, 0.5, 0.25], ["V", "16k", 0.0777, 0.2319, 0], ["Si", "8h", 0.1643, 0.6643, 0], ["Ga", "4a", 0, 0, 0.25]], "relaxed_in": "r²SCAN", "starting_structure": "a guess, made by putting other elements into a structure that a learned potential had relaxed, and scaling its cell"}, "values": {"mean_charges_e": {"V": 0.73, "Ga": -0.9, "Si": -1.37}, "charges_of_unlike_sites_e": {"V1": 0.68, "V2": 0.74}, "mean_basin_volumes_Å3": {"V": 11.0, "Si": 17.8, "Ga": 15.9}}, "ground_state": {"method": "r²SCAN", "program": "our DFT code", "energy_above_hull_meV_per_atom": 14, "magnetic_order": "antiferromagnetic"}, "notes_on_the_results": {"notes": ["The remaining notes are on the crystal's structure and ground state.", "DFT often gives a metal weak moments that the real one lacks, so this one's may not be real."]}, "run_times": {"this_property": ["Our DFT code, r²SCAN single point with Bader charges (16 atoms, 648 k-points, spin-polarised): 96 s on 16 vCPUs (Intel Xeon)."]}}